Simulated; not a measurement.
{"property": "energy of slip along a plane", "host": "BeO", "host_structure": "wurtzite", "slip": "slip by 1/3[1 -1 0 0] on (0 0 0 1), in the glide set", "condition": "−3% of normal strain", "series": ["The slip by 1/3[1 -1 0 0] on (0 0 0 1), in the glide set in wurtzite BeO, by normal strain"], "definition": "It's the generalised stacking-fault energy: the excess over the perfect crystal, for each unit of area, as the crystal above a plane slips on that below. Its highest value is the unstable fault energy, and isn't a dislocation's Peierls barrier. On the straight path the atoms and the cell relax only along the normal. No atom relaxes along the vector, and the plane keeps its smallest cell, so a lower route may exist. Where the plane has unlike gaps between its layers of atoms, the curve is for one of them, which the structure shows. The strain lies along the normal, with the plane's lattice held. Every functional's energy is at r²SCAN's constant normal stress, and counts the work done against that, which is most of the strain's effect, so their agreement on it says little.", "method": "r²SCAN, with plane waves and PAW, in a leaning periodic cell of 20 atoms with no vacuum, and one slip plane in its 21 Å. The learned potential PET-MAD mapped 77 shifts, up to 0.5 Å to either side of the straight path, in the unstrained neutral crystal. It found no route over 4% lower, and r²SCAN's top fell by under 2% when it was shaken and freed sideways. The plane waves faded out smoothly about a cutoff of 540 eV, with Gaussian smearing of 0.05 eV, and energies are taken to zero width. It was relaxed on 10×10×1 k-points, and its energy is on 17×17×1. The DFT code's search for lower electronic states ran on each final structure, and included magnetic ones. HSE06, PBEsol and LDA repeated the highest points and the end as single points on r²SCAN's structures, at 510, 510 and 510 eV. The structures were scaled by 1.000 for PBEsol and 0.990 for LDA, which brings the pure host to that functional's own volume. HSE06 took the coarser mesh, and its energies add r²SCAN's change from that to the finer one. There is no spin–orbit coupling, and no vibration or temperature. Neighbours are listed out to 2.00 Å, or to 1.22 times the nearest one's distance if that is more.", "known_errors": "The energy of slip hasn't been checked against measurements. Cells half as long again moved six curves' tops by 0.3% on average. A search on a wider grid, with about four times the points, found no lower unbroken path for any of 20 curves drawn at random. The effect of strain or of carriers hasn't been checked against measurements.", "geometry_r2SCAN": {"vector_in_the_printed_cells_ang": [0.0, 1.554, 0.0], "its_length_ang": 1.554, "gap_between_the_atomic_planes_ang": 0.503}, "straight_path": {"highest_energy_mJ_per_m2": {"r2SCAN": 1917, "HSE06": 1913, "PBEsol": 1916, "LDA": 2065}, "agreement": "The methods agree on the sign. They span 152, or 8% of their mean size.", "its_share_of_the_vector": 0.5, "steepest_slope_r2SCAN_GPa": 38.86, "curve_r2SCAN": {"share_of_the_vector": [0.1, 0.2, 0.3, 0.4, 0.5, 0.6, 0.7, 0.8, 0.9, 1.0], "energy_mJ_per_m2": [279, 850, 1403, 1779, 1917, 1805, 1456, 925, 371, 98.6], "restoring_stress_GPa": [31.42, 38.62, 30.91, 16.81, 0.87, -15.1, -29.36, -37.34, -30.6, 0.0], "expansion_along_the_normal_ang": [0.02, 0.06, 0.09, 0.12, 0.13, 0.12, 0.1, 0.06, 0.04, 0.02], "gap_on_the_mesh_eV": [8.85, 8.24, 7.71, 7.37, 7.24, 7.3, 7.56, 7.94, 8.45, 8.59], "shortest_distance_across_the_plane_ang": ["O–Be 1.57", "O–Be 1.53", "O–Be 1.51", "O–Be 1.49", "O–Be 1.49", "O–Be 1.49", "O–Be 1.51", "O–Be 1.53", "O–Be 1.57", "O–Be 1.63"]}, "at_the_highest_point_r2SCAN": {"on_the_coarser_mesh_mJ_per_m2": 1917, "nearest_inequivalent_atoms": [{"element": "O", "height_ang": -2.43, "neighbours_ang": "1 Be at 1.606, 3 Be at 1.636", "bader_charge_e": -1.75}, {"element": "Be", "height_ang": -1.92, "neighbours_ang": "1 O at 1.602, 3 O at 1.636", "bader_charge_e": 1.76}, {"element": "O", "height_ang": -0.32, "neighbours_ang": "2 Be at 1.489, 1 Be at 1.602", "bader_charge_e": -1.75}, {"element": "Be", "height_ang": 0.32, "neighbours_ang": "2 O at 1.489, 1 O at 1.592", "bader_charge_e": 1.75}, {"element": "O", "height_ang": 1.91, "neighbours_ang": "1 Be at 1.592, 3 Be at 1.637", "bader_charge_e": -1.76}, {"element": "Be", "height_ang": 2.43, "neighbours_ang": "1 O at 1.606, 3 O at 1.637", "bader_charge_e": 1.76}], "cell_ang": [[2.691, 0.0, 0.0], [1.345, 2.33, 0.0], [0.0, 0.777, 21.325]], "atoms_ang": ["Be 1.345 0.777 0.268", "O 1.345 0.777 1.874", "Be 2.691 1.554 2.391", "O 2.691 1.554 3.997", "Be 1.345 0.777 4.514", "O 1.345 0.777 6.120", "Be 2.691 1.554 6.631", "O 2.691 1.554 8.234", "Be 1.345 1.554 8.871", "O 1.345 1.554 10.463", "Be 2.691 2.330 10.978", "O 2.691 2.330 12.585", "Be 1.345 1.554 13.101", "O 1.345 1.554 14.707", "Be 2.691 2.330 15.224", "O 2.691 2.330 16.830", "Be 1.345 1.554 17.347", "O 1.345 1.554 18.953", "Be 2.691 2.330 19.470", "O 2.691 2.330 21.076"]}}, "energy_at_the_straight_path's_end_mJ_per_m2": {"r2SCAN": 98.6, "HSE06": 114, "PBEsol": 94.1, "LDA": 86.3}, "perfect_crystal_r2SCAN": {"space_group": "P6_3mc (186)", "unstrained_cell_to_which_the_indices_refer": {"a_ang": 2.691, "b_ang": 2.691, "c_ang": 4.371, "alpha": 90.0, "beta": 90.0, "gamma": 120.0}, "bulk_modulus_at_fixed_shape_and_sites_GPa": 225, "unstrained_gap_eV": 8.56, "stress_xx_yy_zz_GPa_tension_positive": [-3.1, -3.1, -15.8], "atoms": [{"element": "Be", "neighbours_ang": "1 O at 1.617, 3 O at 1.633", "bader_charge_e": 1.76}, {"element": "O", "neighbours_ang": "1 Be at 1.617, 3 Be at 1.633", "bader_charge_e": -1.76}]}, "run_times": ["r²SCAN relaxation of the perfect crystal, in the DFT code (4 atoms): 10 s on 8 vCPUs (AMD EPYC).", "a search of paths of slip on the learned potential PET-MAD (12 atoms): 31 s on 16 vCPUs (AMD EPYC).", "r²SCAN single points of the perfect crystal, in the DFT code (20 atoms): 23 s on 8 vCPUs (AMD EPYC 9755).", "r²SCAN relaxations and single points along a slip, in the DFT code, 2 runs (20 atoms): 92 to 469 s each on 16 vCPUs (AMD EPYC 9755, Intel Xeon).", "HSE06 single points on r²SCAN's structures, in the DFT code (20 atoms): 178 s on 16 vCPUs (Intel Xeon 6975P-C).", "PBEsol search for the perfect crystal's volume, in the DFT code (4 atoms): 4 s on 8 vCPUs (AMD EPYC).", "PBEsol single points on r²SCAN's structures, in the DFT code (20 atoms): 36 s on 16 vCPUs (Intel Xeon 6975P-C).", "LDA search for the perfect crystal's volume, in the DFT code (4 atoms): 4 s on 8 vCPUs (AMD EPYC).", "LDA single points on r²SCAN's structures, in the DFT code (20 atoms): 32 s on 16 vCPUs (Intel Xeon 6975P-C)."]}